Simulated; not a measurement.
{"film": "amorphous In–Ga–Zn oxide (In:Ga:Zn = 10:1:1)", "defect": "an oxygen vacancy", "series": "Oxygen vacancies in amorphous In–Ga–Zn oxide (In:Ga:Zn = 10:1:1), from site to site", "method": "Plane-wave PAW DFT in our DFT code, at the one k-point (¼, ¼, ¼) and at the film's own fixed lattice. r²SCAN found the structures, with the middle of a smooth cutoff at 330 eV in the searches and then at 540 eV. HSE06, DD-PBE0 and HISS are single points at those structures, at 510 eV. DD-PBE0 has 1/ε∞ = 0.25 of exact exchange, by the film's calculated ε∞, and HISS is a double range-separated hybrid. An even number of electrons was relaxed without spin, and then tested for a lower magnetic state in r²SCAN, but in the hybrids only at saddles with a narrow gap. \"HSE06, relaxed\" is no single point, but has each structure converged again in HSE06. At each charge DFT relaxed starting structures about the site, and for a full shell that stayed there a learned potential proposed more. The lowest form at the site was taken, which needn't be the lowest in the cell. Where hops were searched, it then settled, step by step, into any lower minimum that it reaches with its electrons kept, either over less than 0.2 eV or, if that minimum is no hop away, by a way no higher than its lowest hop. Values are for the settled form unless they say otherwise. A vacancy lies at that O site of the perfect film which is left over when all O are matched to those by the least movement, so it can move while trapped electrons stay on some of the same metals. An ionised one often settles at another site, and its main level then includes that move. Annealing, which wasn't done, would let an ionised one find lower sites and the glass close up further about it, and so raise its levels. A hop moves an O or H by over 1.5 Å to another site, or changes what an H is bonded to. It keeps any trapped electrons at every minimum and saddle on its way, and in r²SCAN has a barrier back of at least 0.15 eV. Its barrier is r²SCAN's highest saddle over the start, with no zero-point energy or correction for images. Where it has several, those within 0.1 eV of that one were tested too, and some lower ones, as where its prefactor is large. Its rate adds the waiting time over any of them that lengthens the wait by a quarter or more in some method. An untested one may still be the slowest. A rate is along that one way, and counts no time in any minimum but the start. A hop's end may fall further. A single hop may be undone, so these aren't the activation energies of diffusion. Climbing-image nudged elastic bands (NEBs) ran towards the likeliest neighbouring minima. A saddle was sought at each hump, and any that converged was relaxed down both sides, until saddles, or NEBs with no hump, joined the two ends, or a few rounds had run. The lowest hops found are given, with each sort of end in turn. Rates are from harmonic transition-state theory with quantum modes and no thermal expansion, times Skodje and Truhlar's tunnelling factor for a parabolic barrier. A prefactor is one saddle's rate divided by exp(−barrier/kT), so it includes the zero-point energy, which the barrier leaves out. Every method's rate has r²SCAN's prefactor, in which any other mode within 15 cm⁻¹ of zero counts as 15. The modes are the whole cell's, at the lower cutoff. Structures and charges are r²SCAN's. In, Ga and Zn count as bonded to O within 2.65, 2.35 and 2.5 Å, and to H within 2.45, 2.2 and 2.25. A bond to O is broken or made if it passes that by 0.15 Å on both sides. Coordinates are in Å from the O, the vacant site, the H or the middle of two H.", "film's_making": "The film is modelled by 7 cubic, periodic and stoichiometric cells of 177 atoms, with no surface and no hydrogen of their own. A learned potential cooled each from a melt, at 30 K/ps from 1,900 to 700 K, at no pressure. Most compositions were cooled more slowly, but those like this one then tend to crystallise. 1 more of this film's cells was dropped for beginning to crystallise. r²SCAN relaxed the cells to zero pressure, though a cube keeps a shear stress of about 1 GPa, and aged them: it put a vacancy (neutral, and +2) or a proton at each O, or a hydride beside each metal atom, relaxed, undid that and relaxed again, and kept any form that was over 0.04 eV lower with no O–O or metal–metal bond. A wider search can still find lower ones. A sputtered or ALD film isn't made so, and its structure may differ.", "known_errors": "At 34 sites r²SCAN's search was repeated with twice the effort and another seed. Of their 50 lowest barriers, 37 stayed within 0.05 eV. The rest moved by a median of 24%, and three several-fold, mostly as the defect began in another form. At the full cutoff and with opposite finite differences, 12 hops' r²SCAN prefactors moved by 0.08 of a decade (root mean square; 20%), but the harmonic approximation itself wasn't tested. Converged again in cells eight times as large, in r²SCAN at the lower cutoff, 61 barriers moved by 0.10 eV (root mean square; 12% of their mean), and most where the defect rearranges the film widely. Nine more had saddles whose filled level lay over r²SCAN's conduction edge or within 0.3 eV of it, and at least four of those ionised. Even with their electrons kept at the defect, the nine fell by 25% on average (17% in HSE06 at those structures), and two by over 75%. At the same structures, 31 r²SCAN barriers differed in VASP by 0.05 eV (root mean square; 6%). Against the RPA at the same structures, 36 barriers of defects with H were on average 12% lower in r²SCAN, and 7 to 8% in HSE06 and DD-PBE0, while HISS's scattered by 12%. For 24 of bare vacancies, the root mean square difference was 5% in HSE06 and DD-PBE0, 10% in r²SCAN and 14% in HISS. ", "lab_check": "We found no measured barrier or rate that is known to be this defect's, so these values are unchecked. Models of films' anneals and transistors' drift that were built on like calculations have missed their tests against measurements.", "cell": {"atoms": "In60 Ga6 Zn6 O105", "side_Å": 13.31, "film's_density_g/cm³": 6.57}, "site": "cell 6, site 122 (Ga2Zn), an O that was chosen at random, apart from its cell's others", "charges": [{"charge": "+2", "start": {"vacant_O_site_in_the_perfect_film,_which_isn't_the_chosen_one": {"its_metals_(and_how_many_O_each_has)": "Zn at 2.02 Å (5 O), Zn at 2.03 Å (5 O), In at 2.11 Å (6 O), In at 2.26 Å (7 O)", "Bader_charge_e": -1.28, "electron's_potential_energy_over_the_mean_at_O_eV": 0.29}}, "search": "23 relaxations at neighbouring places, 56 NEBs and 58 saddles", "hops": [{"hop": "the vacancy moves", "saddles_on_the_way": 2, "film's_change": {"furthest_move": "O by 1.74 Å", "move_over_0.5_Å": "9 O, 2 In, 1 Ga and 1 Zn", "bonds_broken": "7 In–O, 1 Ga–O and 1 Zn–O", "bonds_made": "6 In–O, 1 Ga–O and 2 Zn–O"}, "saddle": {"its_unstable_mode_moves_most": "O", "moving_O's_metals": "Zn at 1.93 Å (4 O), In at 2.08 Å (6 O), In at 2.60 Å (6 O)", "atoms_within_3.5_Å_of_the_moving_O_xyz": "O 0.00 0.00 0.00; Zn 0.47 -1.87 -0.05; In 0.15 1.61 -1.31; Zn -2.16 -1.03 0.90; In 0.27 -0.23 2.58; O -0.66 -2.05 1.65; O -1.67 0.60 2.22; In 3.01 0.36 0.24; O 2.24 1.88 -0.88; O 2.30 -0.33 2.05; O -2.13 1.52 -1.91; O 0.33 0.39 -3.20; In -1.09 2.71 1.54; O 1.06 -2.68 -1.73; O 0.04 3.42 -0.06", "imaginary_wavenumber_cm⁻¹": 104}, "end": {"metals_about_the_emptied_site": "In3"}, "end_over_the_start_eV": {"r²SCAN": -0.32, "HSE06": -0.4, "DD-PBE0": -0.39, "HISS": -0.41, "HSE06, relaxed": -0.45}, "barrier_eV": {"r²SCAN": 0.32, "HSE06": 0.26, "DD-PBE0": 0.26, "HISS": 0.25, "HSE06, relaxed": 0.26}, "barrier's_range_across_methods": {"eV": 0.07, "percent_of_their_mean": 26}, "zero-point_change_eV": 0.01, "rates": {"100 °C": {"prefactor_THz": 1.1, "log10_of_the_rate_per_second": {"r²SCAN": 7.7, "HSE06": 8.5, "DD-PBE0": 8.5, "HISS": 8.6, "HSE06, relaxed": 8.6}, "range_in_decades": 0.9}, "250 °C": {"prefactor_THz": 1.1, "log10_of_the_rate_per_second": {"r²SCAN": 8.9, "HSE06": 9.6, "DD-PBE0": 9.6, "HISS": 9.6, "HSE06, relaxed": 9.6}, "range_in_decades": 0.7}, "400 °C": {"prefactor_THz": 1.2, "log10_of_the_rate_per_second": {"r²SCAN": 9.7, "HSE06": 10.1, "DD-PBE0": 10.1, "HISS": 10.2, "HSE06, relaxed": 10.1}, "range_in_decades": 0.5}}}, {"hop": "the vacancy moves", "saddles_on_the_way": 2, "film's_change": {"furthest_move": "O by 1.75 Å", "move_over_0.5_Å": "6 O, 1 Zn, 1 Ga and 2 In", "bonds_broken": "3 In–O, 1 Ga–O and 1 Zn–O", "bonds_made": "4 In–O, 1 Ga–O and 1 Zn–O"}, "saddle": {"its_unstable_mode_moves_most": "O", "moving_O's_metals": "In at 2.00 Å (5 O), In at 2.02 Å (4 O)", "atoms_within_3.5_Å_of_the_moving_O_xyz": "O 0.00 0.00 0.00; In -0.99 1.71 -0.29; In 1.89 0.35 -0.62; O 2.26 -0.82 1.12; Zn 1.21 -0.01 2.51; O 1.45 2.41 -0.54; O 0.05 -3.05 -0.67; O -2.97 1.32 0.14; In 1.73 -2.84 0.59; O -1.36 2.02 -2.35; O -2.48 -0.58 -2.36", "imaginary_wavenumber_cm⁻¹": 105}, "end": {"metals_about_the_emptied_site": "In3"}, "end_over_the_start_eV": {"r²SCAN": 0.23, "HSE06": 0.23, "DD-PBE0": 0.23, "HISS": 0.3, "HSE06, relaxed": 0.2}, "barrier_eV": {"r²SCAN": 0.54, "HSE06": 0.41, "DD-PBE0": 0.41, "HISS": 0.38, "HSE06, relaxed": 0.4}, "barrier's_range_across_methods": {"eV": 0.16, "percent_of_their_mean": 38}, "zero-point_change_eV": 0.04, "rates": {"100 °C": {"prefactor_THz": 0.18, "log10_of_the_rate_per_second": {"r²SCAN": 4.0, "HSE06": 5.7, "DD-PBE0": 5.7, "HISS": 6.2, "HSE06, relaxed": 5.8}, "range_in_decades": 2.2}, "250 °C": {"prefactor_THz": 0.21, "log10_of_the_rate_per_second": {"r²SCAN": 6.1, "HSE06": 7.4, "DD-PBE0": 7.3, "HISS": 7.7, "HSE06, relaxed": 7.4}, "range_in_decades": 1.6}, "400 °C": {"prefactor_THz": 0.22, "log10_of_the_rate_per_second": {"r²SCAN": 7.3, "HSE06": 8.3, "DD-PBE0": 8.3, "HISS": 8.5, "HSE06, relaxed": 8.3}, "range_in_decades": 1.2}}}, {"hop": "the vacancy moves", "saddles_on_the_way": 2, "at_the_highest": "a rearrangement on the way", "film's_change": {"furthest_move": "O by 2.22 Å", "move_over_0.5_Å": "8 O, 1 Ga, 3 Zn and 2 In", "bonds_broken": "5 In–O, 1 Ga–O and 2 Zn–O", "bonds_made": "5 In–O, 1 Ga–O and 2 Zn–O"}, "saddle": {"its_unstable_mode_moves_most": "O", "moving_O's_metals": "Zn at 2.07 Å (4 O), Zn at 2.07 Å (4 O), In at 2.32 Å (6 O), In at 2.61 Å (6 O)", "atoms_within_3.5_Å_of_the_moving_O_xyz": "O 0.00 0.00 0.00; Zn 2.03 0.06 0.44; Zn 0.06 1.19 1.70; In -2.30 0.13 -0.29; Zn -0.10 -2.48 0.64; In 0.20 1.54 -2.11; O -1.72 1.86 1.12; O 1.54 -0.01 2.44; O -1.83 1.38 -1.89; O 0.99 -0.08 -3.17; O 2.54 2.00 0.83; O 1.81 -2.75 0.74; O 3.18 -0.63 -0.97", "imaginary_wavenumber_cm⁻¹": 145}, "end": {"metals_about_the_emptied_site": "In2Zn2"}, "end_over_the_start_eV": {"r²SCAN": 0.36, "HSE06": 0.28, "DD-PBE0": 0.28, "HISS": 0.23, "HSE06, relaxed": 0.28}, "barrier_eV": {"r²SCAN": 0.71, "HSE06": 0.7, "DD-PBE0": 0.71, "HISS": 0.82, "HSE06, relaxed": 0.7}, "barrier's_range_across_methods": {"eV": 0.12, "percent_of_their_mean": 17}, "zero-point_change_eV": -0.04, "rates": {"100 °C": {"prefactor_THz": 39.0, "log10_of_the_rate_per_second": {"r²SCAN": 4.0, "HSE06": 4.1, "DD-PBE0": 4.1, "HISS": 2.5, "HSE06, relaxed": 4.2}, "range_in_decades": 1.7}, "250 °C": {"prefactor_THz": 36.0, "log10_of_the_rate_per_second": {"r²SCAN": 6.7, "HSE06": 6.8, "DD-PBE0": 6.8, "HISS": 5.7, "HSE06, relaxed": 6.8}, "range_in_decades": 1.2}, "400 °C": {"prefactor_THz": 35.0, "log10_of_the_rate_per_second": {"r²SCAN": 8.2, "HSE06": 8.3, "DD-PBE0": 8.3, "HISS": 7.4, "HSE06, relaxed": 8.3}, "range_in_decades": 0.9}}}]}, {"charge": "0", "start": {"vacant_O_site_in_the_perfect_film": {"its_metals_(and_how_many_O_each_has)": "Ga at 1.86 Å (4 O), Ga at 1.87 Å (4 O), Zn at 1.97 Å (4 O)", "Bader_charge_e": -1.31, "electron's_potential_energy_over_the_mean_at_O_eV": -0.31}, "trapped_electrons": {"of_the_highest_filled_level": "Ga with 3 O has 19% (and gains 0.64 e), Ga with 4 O has 11% (and gains 0.34 e)", "closest_of_those_metals": "Ga–Ga at 2.67 Å, against 3.13 in the perfect film"}}, "search": "14 relaxations at neighbouring places, 12 NEBs and 18 saddles", "ionising": "It can give electrons to the conduction band. In r²SCAN the lowest such way found has its top 0.00 eV over the start. That is only an upper bound, and has no rate, since the band lies well over its true edge at this k-point. That way is lower than any hop that was found at this charge, so in r²SCAN it would probably ionise first.", "hops": [{"hop": "the vacancy moves", "saddles_on_the_way": 2, "film's_change": {"furthest_move": "O by 3.89 Å", "move_over_0.5_Å": "6 O, 1 In and 1 Ga", "bonds_broken": "4 In–O, 2 Ga–O and 1 Zn–O", "bonds_made": "1 In–O, 2 Ga–O and 2 Zn–O"}, "saddle": {"its_unstable_mode_moves_most": "O", "moving_O's_metals": "Ga at 1.92 Å (5 O), In at 2.12 Å (5 O), In at 2.63 Å (6 O)", "atoms_within_3.5_Å_of_the_moving_O_xyz": "O 0.00 0.00 0.00; Ga 0.01 -0.38 -1.88; In 0.26 2.10 -0.13; O 1.39 1.00 -1.86; O -1.89 0.20 1.69; Ga 1.70 -1.91 -0.24; Zn -0.98 -1.45 1.89; O -1.66 -1.40 -1.40; In -2.62 0.16 -0.26; O 1.11 -1.84 -1.97; Ga 1.84 -0.63 2.31; O 2.20 2.17 0.62", "imaginary_wavenumber_cm⁻¹": 273}, "end": {"trapped_electrons": {"of_the_highest_filled_level": "In with 4 O has 22% (and gains 0.69 e), In with 5 O has 10% (and gains 0.30 e)", "closest_of_those_metals": "In–In at 3.01 Å, against 3.51 in the perfect film"}, "metals_about_the_emptied_site": "In3Ga"}, "end_over_the_start_eV": {"r²SCAN": -0.68, "HSE06": -0.85, "DD-PBE0": -0.86, "HISS": -1.02, "HSE06, relaxed": -0.83}, "barrier_eV": {"r²SCAN": 2.46, "HSE06": 2.5, "DD-PBE0": 2.56, "HISS": 2.81, "HSE06, relaxed": 2.53}, "barrier's_range_across_methods": {"eV": 0.35, "percent_of_their_mean": 14}, "zero-point_change_eV": 0.0, "rates": {"100 °C": {"prefactor_THz": 13.0, "log10_of_the_rate_per_second": {"DD-PBE0": -21.4}}, "250 °C": {"prefactor_THz": 15.0, "log10_of_the_rate_per_second": {"DD-PBE0": -11.5}}, "400 °C": {"prefactor_THz": 15.0, "log10_of_the_rate_per_second": {"DD-PBE0": -6.0}}}, "notes": ["At the saddle, in r²SCAN, HSE06, HISS and relaxed HSE06, the highest filled level lies over the conduction edge or within 0.3 eV of it, so in a larger cell the band may take its electrons.", "At the end, in r²SCAN, the highest filled level lies over the conduction edge or within 0.3 eV of it, so in a larger cell the band may take its electrons."]}], "notes": ["At the start, in r²SCAN, the highest filled level lies over the conduction edge or within 0.3 eV of it, so in a larger cell the band may take its electrons."]}], "note_on_the_runs": "A run of rough relaxations has up to four, with the time of all and the steps of the longest.", "run_times": ["rough r²SCAN relaxations of a search, in our DFT code, 11 runs (176 atoms): 80 to 729 s each on 8 vCPUs (AMD EPYC, Intel Xeon).", "rough r²SCAN bands, with their saddles and descents, in our DFT code, 68 runs (176 atoms): 126 to 2,602 s each on 8 vCPUs (AMD EPYC, Intel Xeon).", "r²SCAN saddle search and single point, in our DFT code, 4 runs (176 atoms): 316 to 654 s each on 8 vCPUs (AMD EPYC, Intel Xeon).", "single points in HSE06, DD-PBE0, HISS, with the search for lower states, in our DFT code, 8 runs (176 atoms): 43 to 152 s each on one H100.", "HSE06 saddle search and single point, in our DFT code, 4 runs (176 atoms): 31 to 39 s each on one H100.", "r²SCAN relaxation and single point, in our DFT code, 5 runs (176 atoms): 229 to 539 s each on 8 vCPUs (AMD EPYC, Intel Xeon).", "HSE06 relaxation and single point, in our DFT code, 4 runs (176 atoms): 25 to 33 s each on one H100.", "the whole cell's rough r²SCAN force constants, by finite differences, in our DFT code, 7 runs (176 atoms): 214 to 277 s each on one H100.", "single points in r²SCAN, HSE06, DD-PBE0, HISS, with the search for lower states, in our DFT code, 2 runs (176 atoms): 43 to 52 s each on one H100."]}